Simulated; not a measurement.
{"series": "added HX (6.7 per nm², or 8/9 for each (1×1) cell of the unreconstructed face), on a rearranged form of hydroxylated hexagonal La₂O₃(0001), with OH", "what_changes": "the halogen X", "about": "These values are gathered from the members' own records, and the series may have further members that aren't given here. A pair of members is compared in the methods that have both. The methods disagree on it if two put it in opposite orders, each by more than any stated margin, and it's otherwise too close to tell if one is within that margin. Signs are counted likewise. A percentage is null where the mean size is within the margin. Agreement between methods doesn't show that they're right.", "quantities": [{"quantity": "the mean energy of HX(g) → HX(surface, split or whole), in eV", "methods_and_checks": ["r²SCAN+rVV10, on the lowest structures that a search on learned potentials and DFT's relaxations found. A mean or a change counts from the starting surface. RPBE, rev-vdW-DF2 and HSE06 are single points on the r²SCAN+rVV10 structures and lattice, and of those only rev-vdW-DF2 has dispersion. The cell keeps the untreated lattice, so a modified layer can be strained. Energies have no zero-point, thermal or spin–orbit terms, and none is a barrier. These values haven't been checked against measurements. The starting surface is a rearranged form, which a search with nothing added found below the surface as it was first made."], "members": [{"member": "F", "note": "Back bonds broken in the cell: 14 (3 of them to the starting surface's bridging OH, NHₓ or F). Added atoms that lie beneath a neighbour, other than H on N, O or a halogen: 4. Atoms other than H, N, O, S and halogens that lie over 1.2 Å from the starting places that they best match: 4 La (up to 2.0 Å; 2 lifted by over 1.5 Å, and at most 1.8). Still whole: 0 of the 8 HF. New bonds among the surface's own atoms: 9 La–O. These changes count from a shifted, turned or mirrored copy of the starting surface, which is nearer to this structure. New bonds to the starting surface's terminal groups aren't counted, though those can take part.", "r²SCAN+rVV10": -2.06, "RPBE": -1.46, "rev-vdW-DF2": -1.84, "HSE06": -1.8}, {"member": "Cl", "note": "Back bonds broken in the cell: 28 (7 of them to the starting surface's bridging OH, NHₓ or F). Added atoms that lie beneath a neighbour, other than H on N, O or a halogen: 0. Atoms other than H, N, O, S and halogens that lie over 1.2 Å from the starting places that they best match: 9 La (up to 3.5 Å; 6 lifted by over 1.5 Å, and at most 2.8). With so many moved, another matching of the atoms could give far fewer broken and new bonds. Still whole: 0 of the 8 HCl. New bonds among the surface's own atoms: 16 La–O. New bonds to the starting surface's terminal groups aren't counted, though those can take part.", "r²SCAN+rVV10": -2.09, "RPBE": -1.53, "rev-vdW-DF2": -1.88, "HSE06": -1.92}], "agreement": {"margin": 0.03, "all methods": {"on_each_member's_sign": {"agree": 2, "disagree": 0}, "on_each_pair's_order": {"agree": 0, "disagree": 0, "too_close_to_tell": 1}}, "RPBE against r²SCAN+rVV10": {"on_each_member's_sign": {"agree": 2, "disagree": 0}, "on_each_pair's_order": {"agree": 0, "disagree": 0, "too_close_to_tell": 1}, "mean_difference": 0.58, "mean_absolute_difference_as_percent_of_the_mean_size": 28.0, "mean_absolute_difference_in_changes_between_members_as_percent_of_their_mean_size": null}, "rev-vdW-DF2 against r²SCAN+rVV10": {"on_each_member's_sign": {"agree": 2, "disagree": 0}, "on_each_pair's_order": {"agree": 0, "disagree": 0, "too_close_to_tell": 1}, "mean_difference": 0.215, "mean_absolute_difference_as_percent_of_the_mean_size": 10.4, "mean_absolute_difference_in_changes_between_members_as_percent_of_their_mean_size": null}, "HSE06 against r²SCAN+rVV10": {"on_each_member's_sign": {"agree": 2, "disagree": 0}, "on_each_pair's_order": {"agree": 0, "disagree": 0, "too_close_to_tell": 1}, "mean_difference": 0.215, "mean_absolute_difference_as_percent_of_the_mean_size": 10.4, "mean_absolute_difference_in_changes_between_members_as_percent_of_their_mean_size": null}}}, {"quantity": "the rise of the vacuum level over the slab's inside, in eV", "methods_and_checks": ["r²SCAN+rVV10, on the lowest structures that a search on learned potentials and DFT's relaxations found. A mean or a change counts from the starting surface. RPBE, rev-vdW-DF2 and HSE06 are single points on the r²SCAN+rVV10 structures and lattice, and of those only rev-vdW-DF2 has dispersion. The cell keeps the untreated lattice, so a modified layer can be strained. Energies have no zero-point, thermal or spin–orbit terms, and none is a barrier. These values haven't been checked against measurements. The starting surface is a rearranged form, which a search with nothing added found below the surface as it was first made. A rebuilt layer's shift of levels depends on the structure that its search ended in, which all the methods share. In 76 such layers a second search moved it by a mean 22% (0.24 eV) in r²SCAN+rVV10, and by up to 2 eV, with a change of sign. It moved 78 plain overlayers' shifts by a mean 4%, and seven of those by 0.05 to 0.5 eV."], "members": [{"member": "F", "r²SCAN+rVV10": 1.12, "RPBE": 1.11, "rev-vdW-DF2": 1.1, "HSE06": 1.17}, {"member": "Cl", "r²SCAN+rVV10": 2.05, "RPBE": 2.02, "rev-vdW-DF2": 2.01, "HSE06": 2.03}], "agreement": {"margin": 0.03, "all methods": {"on_each_member's_sign": {"agree": 2, "disagree": 0}, "on_each_pair's_order": {"agree": 1, "disagree": 0}}, "RPBE against r²SCAN+rVV10": {"on_each_member's_sign": {"agree": 2, "disagree": 0}, "on_each_pair's_order": {"agree": 1, "disagree": 0}, "mean_difference": -0.02, "mean_absolute_difference_as_percent_of_the_mean_size": 1.3, "mean_absolute_difference_in_changes_between_members_as_percent_of_their_mean_size": 2.2}, "rev-vdW-DF2 against r²SCAN+rVV10": {"on_each_member's_sign": {"agree": 2, "disagree": 0}, "on_each_pair's_order": {"agree": 1, "disagree": 0}, "mean_difference": -0.03, "mean_absolute_difference_as_percent_of_the_mean_size": 1.9, "mean_absolute_difference_in_changes_between_members_as_percent_of_their_mean_size": 2.2}, "HSE06 against r²SCAN+rVV10": {"on_each_member's_sign": {"agree": 2, "disagree": 0}, "on_each_pair's_order": {"agree": 1, "disagree": 0}, "mean_difference": 0.015, "mean_absolute_difference_as_percent_of_the_mean_size": 2.2, "mean_absolute_difference_in_changes_between_members_as_percent_of_their_mean_size": 7.5}}}, {"quantity": "the energy to take off LaX₃(g), in eV", "methods_and_checks": ["r²SCAN+rVV10. Each value is one local removal from the lowest structure that a search found, with ligands from within 5 Å. What stays behind was only relaxed, so a value is an upper bound, and can jump by several eV between members with the atom that was within reach and how well its hole heals. All the methods share those structures, so their agreement doesn't make such a jump a trend in etching. None has been checked against a measurement. RPBE, rev-vdW-DF2 and HSE06 are single points on the r²SCAN+rVV10 structures and lattice, and of those only rev-vdW-DF2 has dispersion. The cell keeps the untreated lattice, so a modified layer can be strained. Energies have no zero-point, thermal or spin–orbit terms, and none is a barrier."], "members": [{"member": "F", "note": "Bonds cut: 4 La–O and 3 La–F. It had 3 of its 3 ligands already.", "r²SCAN+rVV10": 5.25, "RPBE": 2.53, "rev-vdW-DF2": 4.47, "HSE06": 3.97}, {"member": "Cl", "note": "Bonds cut: 5 La–O and 5 La–Cl. It had 3 of its 3 ligands already.", "r²SCAN+rVV10": 5.78, "RPBE": 3.02, "rev-vdW-DF2": 5.26, "HSE06": 4.5}], "agreement": {"margin": 0.03, "all methods": {"on_each_member's_sign": {"agree": 2, "disagree": 0}, "on_each_pair's_order": {"agree": 1, "disagree": 0}}, "RPBE against r²SCAN+rVV10": {"on_each_member's_sign": {"agree": 2, "disagree": 0}, "on_each_pair's_order": {"agree": 1, "disagree": 0}, "mean_difference": -2.74, "mean_absolute_difference_as_percent_of_the_mean_size": 49.7, "mean_absolute_difference_in_changes_between_members_as_percent_of_their_mean_size": 7.5}, "rev-vdW-DF2 against r²SCAN+rVV10": {"on_each_member's_sign": {"agree": 2, "disagree": 0}, "on_each_pair's_order": {"agree": 1, "disagree": 0}, "mean_difference": -0.65, "mean_absolute_difference_as_percent_of_the_mean_size": 11.8, "mean_absolute_difference_in_changes_between_members_as_percent_of_their_mean_size": 49.1}, "HSE06 against r²SCAN+rVV10": {"on_each_member's_sign": {"agree": 2, "disagree": 0}, "on_each_pair's_order": {"agree": 1, "disagree": 0}, "mean_difference": -1.28, "mean_absolute_difference_as_percent_of_the_mean_size": 23.2, "mean_absolute_difference_in_changes_between_members_as_percent_of_their_mean_size": 0.0}}}, {"quantity": "the energy to take off H₂O(g), in eV", "methods_and_checks": ["r²SCAN+rVV10. Each value is one local removal from the lowest structure that a search found, with ligands from within 5 Å. What stays behind was only relaxed, so a value is an upper bound, and can jump by several eV between members with the atom that was within reach and how well its hole heals. All the methods share those structures, so their agreement doesn't make such a jump a trend in etching. None has been checked against a measurement. RPBE, rev-vdW-DF2 and HSE06 are single points on the r²SCAN+rVV10 structures and lattice, and of those only rev-vdW-DF2 has dispersion. The cell keeps the untreated lattice, so a modified layer can be strained. Energies have no zero-point, thermal or spin–orbit terms, and none is a barrier."], "members": [{"member": "F", "note": "Bonds cut: 2 La–O and 1 O–H. It had 1 of its 2 ligands, and took 1 from other atoms. With the rest in its lowest known form it would be 1.35 eV in r²SCAN+rVV10.", "r²SCAN+rVV10": 1.52, "RPBE": 0.65, "rev-vdW-DF2": 1.29, "HSE06": 1.18}, {"member": "Cl", "note": "Bonds cut: 3 La–O and 1 O–H. It had 1 of its 2 ligands, and took 1 from other atoms.", "r²SCAN+rVV10": 1.83, "RPBE": 1.2, "rev-vdW-DF2": 1.65, "HSE06": 1.62}], "agreement": {"margin": 0.03, "all methods": {"on_each_member's_sign": {"agree": 2, "disagree": 0}, "on_each_pair's_order": {"agree": 1, "disagree": 0}}, "RPBE against r²SCAN+rVV10": {"on_each_member's_sign": {"agree": 2, "disagree": 0}, "on_each_pair's_order": {"agree": 1, "disagree": 0}, "mean_difference": -0.75, "mean_absolute_difference_as_percent_of_the_mean_size": 44.8, "mean_absolute_difference_in_changes_between_members_as_percent_of_their_mean_size": 77.4}, "rev-vdW-DF2 against r²SCAN+rVV10": {"on_each_member's_sign": {"agree": 2, "disagree": 0}, "on_each_pair's_order": {"agree": 1, "disagree": 0}, "mean_difference": -0.205, "mean_absolute_difference_as_percent_of_the_mean_size": 12.2, "mean_absolute_difference_in_changes_between_members_as_percent_of_their_mean_size": 16.1}, "HSE06 against r²SCAN+rVV10": {"on_each_member's_sign": {"agree": 2, "disagree": 0}, "on_each_pair's_order": {"agree": 1, "disagree": 0}, "mean_difference": -0.275, "mean_absolute_difference_as_percent_of_the_mean_size": 16.4, "mean_absolute_difference_in_changes_between_members_as_percent_of_their_mean_size": 41.9}}}]}